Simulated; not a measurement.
{"series": "Adsorption of the methylsilanes on chlorinated rutile TiO₂(110), with 2.6 terminal Cl and 2.6 bridging Cl per nm²", "what_changes": "the number of methyl groups", "about": "These values are gathered from the members' own records, and the series may have further members that aren't given here. A pair of members is compared in the methods that have both. The methods disagree on it if two put it in opposite orders, each by more than any stated margin, and it's otherwise too close to tell if one is within that margin. Signs are counted likewise. A percentage is null where the mean size is within the margin. Agreement between methods doesn't show that they're right.", "quantities": [{"quantity": "adsorption energy, in eV", "methods_and_checks": ["Plane-wave PAW DFT, with one adsorbate in a periodic slab's cell. A learned potential proposed the poses, r²SCAN+rVV10 relaxed the best, and the other functionals took its lowest structure, which they relaxed again on metals and left as it was elsewhere, so another form may be lower in them. Each value is for the lowest structure found in which the adsorbate stays whole, counted from the clean slab and the free adsorbate, and is negative for binding. A member that reacted in every start, or in effect in its lowest structure, is missing. Reactions weren't searched for and no barrier was calculated, so a member with no remark on a lower product may be only metastable too. Members can also differ in their cell, as each one's coverage shows, and unlike surfaces in their slab's thickness and in how fully they're ended."], "members": [{"member": "SiH4", "note": "0.9 per nm²; H bonded to the surface's Ti at 2.19 Å; the search also met a lower product of a reaction, at -1.62 eV in r²SCAN+rVV10; its class is unchecked against measurements", "r²SCAN+rVV10": -0.56, "rev-vdW-DF2": -0.48, "RPBE-D3": -0.52, "HSE06-D3": -0.68, "ωB97M-V": -0.63}, {"member": "SiHMe3", "note": "0.9 per nm²; H bonded to the surface's Ti at 2.08 Å; the search also met a lower product of a reaction, at -2.14 eV in r²SCAN+rVV10; its class is unchecked against measurements", "r²SCAN+rVV10": -0.92, "rev-vdW-DF2": -0.79, "RPBE-D3": -0.87, "HSE06-D3": -1.11, "ωB97M-V": -1.01}, {"member": "SiMe4", "note": "0.9 per nm²; C partly bonded to the surface's Ti at 2.82 Å; the search also met a lower product of a reaction, at -1.21 eV in r²SCAN+rVV10; its class is unchecked against measurements", "r²SCAN+rVV10": -0.64, "rev-vdW-DF2": -0.53, "RPBE-D3": -0.67, "HSE06-D3": -0.81, "ωB97M-V": -0.71}], "agreement": {"margin": 0.05, "all methods": {"on_each_member's_sign": {"agree": 3, "disagree": 0}, "on_each_pair's_order": {"agree": 2, "disagree": 0, "too_close_to_tell": 1}}, "rev-vdW-DF2 against r²SCAN+rVV10": {"on_each_member's_sign": {"agree": 3, "disagree": 0}, "on_each_pair's_order": {"agree": 2, "disagree": 0, "too_close_to_tell": 1}, "mean_difference": 0.107, "mean_absolute_difference_as_percent_of_the_mean_size": 15.1, "mean_absolute_difference_in_changes_between_members_as_percent_of_their_mean_size": 13.9}, "RPBE-D3 against r²SCAN+rVV10": {"on_each_member's_sign": {"agree": 3, "disagree": 0}, "on_each_pair's_order": {"agree": 3, "disagree": 0}, "mean_difference": 0.02, "mean_absolute_difference_as_percent_of_the_mean_size": 5.7, "mean_absolute_difference_in_changes_between_members_as_percent_of_their_mean_size": 22.2}, "HSE06-D3 against r²SCAN+rVV10": {"on_each_member's_sign": {"agree": 3, "disagree": 0}, "on_each_pair's_order": {"agree": 3, "disagree": 0}, "mean_difference": -0.16, "mean_absolute_difference_as_percent_of_the_mean_size": 22.6, "mean_absolute_difference_in_changes_between_members_as_percent_of_their_mean_size": 19.4}, "ωB97M-V against r²SCAN+rVV10": {"on_each_member's_sign": {"agree": 3, "disagree": 0}, "on_each_pair's_order": {"agree": 3, "disagree": 0}, "mean_difference": -0.0767, "mean_absolute_difference_as_percent_of_the_mean_size": 10.8, "mean_absolute_difference_in_changes_between_members_as_percent_of_their_mean_size": 5.6}}}]}